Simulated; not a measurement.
{"formula": "MgRhGa2", "space_group": "P2_1/c", "property": "Bader charges", "method": {"name": "r²SCAN, with Bader's analysis of the density", "program": "our DFT code", "known_error": "In our tests on over 100 crystals, our DFT code's and VASP's mean charges of an element differed by 0.01 e in the median, and by about 0.3 e at most, in perchlorates, where our DFT code's match a calculation with all the electrons."}, "notes": ["A Bader charge is not an oxidation state: in a salt it's usually smaller, and in an alloy it also counts how the atoms share the space.", "Our own script averages the atoms' charges, and gives any maximum of the density on a bond between two like atoms of a non-metal or metalloid to those atoms.", "Electrons between the atoms, as in an electride, count as an atom's unless the density has a maximum there."], "caution": "The crystal's structure or ground state is in some doubt; see the notes after the results.", "values": {"mean_charges_e": {"Mg": 1.58, "Rh": -1.59, "Ga": 0.0}, "mean_basin_volumes_Å3": {"Mg": 6.2, "Rh": 23.8, "Ga": 17.5}}, "structure": {"cell": {"a": 5.202, "b": 7.426, "c": 8.172, "beta": 124.58}, "sites": [["Mg", "4e", 0.1912, 0.0469, 0.3038], ["Rh", "4e", 0.287, 0.1018, 0.6923], ["Ga", "4e", 0.22, 0.7275, 0.0836], ["Ga", "4e", 0.3731, 0.1347, 0.0314]], "relaxed_in": "r²SCAN", "starting_structure": "a guess, made by putting other elements into another crystal's structure, and relaxing or resizing it with learned potentials"}, "ground_state": {"method": "r²SCAN", "program": "our DFT code", "energy_above_hull_meV_per_atom": 0, "magnetic_order": "none"}, "notes_on_the_results": {"notes": ["The remaining notes are on the crystal's structure and ground state.", "Learned potentials relaxed some other structures of this formula and put them higher, and DFT didn't calculate them, so one may still be lower."]}, "run_times": {"this_property": ["Our DFT code, r²SCAN single point with Bader charges (16 atoms, 360 k-points): 29 s on 16 vCPUs (AMD EPYC)."]}}